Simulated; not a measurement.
{"series": "Adsorption of the methylaluminium chlorides on Ru(0001), with a full layer of H in fcc hollows", "what_changes": "the number of Cl", "about": "These values are gathered from the members' own records, and the series may have further members that aren't given here. A pair of members is compared in the methods that have both. The methods disagree on it if two put it in opposite orders, each by more than any stated margin, and it's otherwise too close to tell if one is within that margin. Signs are counted likewise. A percentage is null where the mean size is within the margin. Agreement between methods doesn't show that they're right.", "quantities": [{"quantity": "adsorption energy, in eV", "methods_and_checks": ["Plane-wave PAW DFT, with one adsorbate in a periodic slab's cell. A learned potential proposed the poses, r²SCAN+rVV10 relaxed the best, and the other functionals took its lowest structure, which they relaxed again on metals and left as it was elsewhere, so another form may be lower in them. Each value is for the lowest structure found in which the adsorbate stays whole, counted from the clean slab and the free adsorbate, and is negative for binding. A member that reacted in every start, or in effect in its lowest structure, is missing. Reactions weren't searched for and no barrier was calculated, so a member with no remark on a lower product may be only metastable too. Members can also differ in their cell, as each one's coverage shows, and unlike surfaces in their slab's thickness and in how fully they're ended."], "members": [{"member": "AlMe3", "note": "1.0 per nm²; no bond to the surface; counted from the monomer, though its vapour can be largely dimers; its class is unchecked against measurements", "r²SCAN+rVV10": -0.61, "rev-vdW-DF2": -0.5, "vdW-DF2": -0.47}, {"member": "AlMe2Cl", "note": "1.0 per nm²; no bond to the surface; counted from the monomer, though its vapour can be largely dimers; its class is unchecked against measurements", "r²SCAN+rVV10": -0.6, "rev-vdW-DF2": -0.5, "vdW-DF2": -0.46}, {"member": "AlMeCl2", "note": "1.0 per nm²; Al bonded to the surface's Ru at 3.00 Å; counted from the monomer, though its vapour can be largely dimers; its class is unchecked against measurements", "r²SCAN+rVV10": -0.62, "rev-vdW-DF2": -0.5, "vdW-DF2": -0.45}, {"member": "AlCl3", "note": "1.0 per nm²; Al bonded to the surface's Ru at 2.78 Å; counted from the monomer, though its vapour can be largely dimers; its class is unchecked against measurements", "r²SCAN+rVV10": -0.75, "rev-vdW-DF2": -0.6, "vdW-DF2": -0.42}], "agreement": {"margin": 0.05, "all methods": {"on_each_member's_sign": {"agree": 4, "disagree": 0}, "on_each_pair's_order": {"agree": 0, "disagree": 0, "too_close_to_tell": 6}}, "rev-vdW-DF2 against r²SCAN+rVV10": {"on_each_member's_sign": {"agree": 4, "disagree": 0}, "on_each_pair's_order": {"agree": 3, "disagree": 0, "too_close_to_tell": 3}, "mean_difference": 0.12, "mean_absolute_difference_as_percent_of_the_mean_size": 18.6, "mean_absolute_difference_in_changes_between_members_as_percent_of_their_mean_size": 34.8}, "vdW-DF2 against r²SCAN+rVV10": {"on_each_member's_sign": {"agree": 4, "disagree": 0}, "on_each_pair's_order": {"agree": 0, "disagree": 0, "too_close_to_tell": 6}, "mean_difference": 0.195, "mean_absolute_difference_as_percent_of_the_mean_size": 30.2, "mean_absolute_difference_in_changes_between_members_as_percent_of_their_mean_size": 130.4}}}]}